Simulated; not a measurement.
{"material": "F-43m SiC(110) on Fm-3m BaF₂(110)", "family": "junctions of semiconductors and insulators", "design": {"substrate": "BaF2", "film": "SiC", "fit": 1}, "method": "One abrupt interface between two stoichiometric slabs in vacuum, at 0 K, with the film strained to the substrate. Indices are on the axes of each space group's standard setting. Each crystal was relaxed beforehand in r²SCAN+rVV10 in VASP. The learned potential PET-MAD ranked its faces and endings, and with D3 chose the arrangement, and but for magnetic metals and some other magnets set the film's thinning and inner displacements and each slab's far face, which DFT holds as they are. r²SCAN+rVV10 in our DFT code (PAW, 480 eV, dipole correction) relaxed up to 6 Å on each side of the interface, and the same atoms of each slab alone, for up to three pairs of endings. The values are those of the pair with the highest work of separation less the cost of its two cuts, which is the potential's less what the bare slabs gain in DFT. Band edges are those of the unstrained bulk crystals in HSE06, plus any spin–orbit shift from r²SCAN in VASP, lined up by the atoms' potentials in each slab's middle, and followed to the interface along any field there.", "check_against_measurements": {"summary": "The valence offsets were compared with published measurements on 103 pairs, whatever face was measured, and the conduction offsets on 40, many of them derived from measured gaps. They were 0.91 and 0.93 eV off (root mean square). Half of the valence offsets were within 0.38 eV, but 19 missed by over 1 eV, and the worst by 3.9 eV. Sorted afterwards, those with a face that is said to be made neutral by a partly filled plane, or with a warning of a field, did no better than predicting no change, and those with a gap of over 6 eV were about 1.2 eV off. The work and the dipole are unchecked. About a fifth of the library was added after this comparison: most of its magnets, ordered alloys and semimetals, every crystal of over 24 atoms, and those with Pr, Nd or a noble gas.", "properties": {"valence offset": {"bar": "missed, with a mean error in a change of 0.92 eV, against a bar of 0.35 and 1.76 for predicting no change", "least_change_taken_as_resolved": "0.95 eV"}, "conduction offset": {"bar": "missed, with a mean error in a change of 0.70 eV, against a bar of 0.35 and 1.42 for predicting no change", "least_change_taken_as_resolved": "0.95 eV"}}}, "known_limit": "Our DFT code often warns that a k-mesh, which is shifted off Γ, lacks the crystal's symmetry. For 107 bulk crystals with that warning, the HSE06 gaps were within 0.1 eV of VASP's. Its effect on the slabs is untested.", "warnings": ["Nothing tests how far the two crystals would react in time, or whether this interface could be grown. Other faces, endings or oxygen contents can give very different values."], "substrate": {"formula": "BaF2", "space_group": "Fm-3m", "lattice_lengths_A": [6.155, 6.155, 6.155], "face": "(110)", "cells_in_the_ending": 1, "outer_planes_before_relaxing": "BaF₂, BaF₂ at 2.2 Å", "on_the_relaxed_bare_face": "each element's outermost atom lies at a depth of 0.0 Å for F and 0.1 Å for Ba", "hse06_gap_eV": 8.84, "r2scan_rvv10_gap_without_spin_orbit_coupling_eV": 7.31, "spin_orbit_coupling_included": true, "bare_ionisation_energy_eV": 8.22, "bare_electron_affinity_eV": -0.61}, "film": {"formula": "SiC", "space_group": "F-43m", "lattice_lengths_A": [4.35, 4.35, 4.35], "face": "(110)", "cells_in_the_ending": 1, "outer_planes_before_relaxing": "SiC, SiC at 1.5 Å", "on_the_relaxed_bare_face": "each element's outermost atom lies at a depth of 0.0 Å for C and 0.2 Å for Si", "note": "The lattice lengths are the unstrained crystal's, and the bare levels the strained film's.", "hse06_gap_eV": 2.22, "r2scan_rvv10_gap_without_spin_orbit_coupling_eV": 1.68, "spin_orbit_coupling_included": false, "bare_ionisation_energy_eV": 6.71, "bare_electron_affinity_eV": 4.49}, "fit": "2 cells of SiC(110) on 1 of BaF₂(110), with [001] along [1-10], in 26.8 Å² and 75 atoms; the film is strained by +0.1% and +0.1% in the plane and +0.1% along its normal", "values": {"valence_offset_eV": 5.21, "conduction_offset_eV": -1.41, "work_of_separation_J_per_m2": 1.26, "shortest_distance_across_A": 1.71, "interface_dipole_eV": 3.69, "alignment": "straddling (type I), with the lower conduction edge in SiC and the higher valence edge in SiC"}, "standard_errors": {}, "definitions": {"valence_offset_eV": "The film's valence edge less the substrate's.", "conduction_offset_eV": "The film's conduction edge less the substrate's.", "work_of_separation_J_per_m2": "The energy to part the interface into two relaxed slabs, with the film still strained.", "shortest_distance_across_A": "The shortest distance between an atom of the substrate and one of the film.", "interface_dipole_eV": "How far joining raises the film's levels against the substrate's, from where a common vacuum level puts them."}, "search": ["the learned potential PET-MAD, with D3's dispersion, relaxed 32 placings, and has a work of separation of 1.44 J/m² for this one", "BaF₂ ends, before relaxing and in one cell of its face, in BaF₂, BaF₂ at 2.2 Å", "SiC ends, before relaxing and in one cell of its face, in SiC, SiC at 1.5 Å"], "other_endings": [], "bonding": "shortest distance across 1.71 Å (Si–F, the film's atom first); contacts within 1.17 times their covalent radii and 0.7 Å of both atoms' shortest: Si–F 3.7 per nm² at 1.71 Å, C–Ba 3.7 per nm² at 2.72 Å", "structure": {"cell_A": [[4.352, 0.0, 0.0], [0.0, 6.155, 0.0], [0.0, 0.0, 50.4]], "symbols": "Ba F F Ba F F Ba F F Ba F F Ba F F Ba F F Ba F F Ba F F Ba F F Si C Si C Si C Si C Si C Si C Si C Si C Si C Si C Si C Si C Si C Si C Si C Si C Si C Si C Si C Si C Si C Si C Si C Si C", "substrate_atoms": 27, "positions_from_the_learned_potential_A": [[4.35, 0.0, 6.85], [2.18, 1.42, 6.77], [2.18, 4.73, 6.76], [2.17, 3.08, 8.83], [4.35, 4.63, 8.91], [0.0, 1.53, 8.91], [4.35, 0.0, 11.1], [2.18, 1.55, 11.07], [2.18, 4.61, 11.07], [2.18, 3.08, 13.27], [0.0, 4.62, 13.27], [0.0, 1.54, 13.27], [0.0, 0.0, 15.45], [2.18, 1.54, 15.45], [2.18, 4.62, 15.45], [2.18, 3.08, 17.62], [0.0, 4.62, 17.62], [0.0, 1.54, 17.62], [4.35, 0.0, 19.77], [2.17, 1.54, 19.84], [2.17, 4.62, 19.87], [2.16, 3.04, 21.96], [4.35, 4.61, 22.17], [4.34, 1.58, 21.91], [4.27, 0.14, 24.17], [2.12, 1.35, 23.94], [2.48, 4.5, 25.3], [3.75, 5.96, 43.4], [2.93, 4.42, 43.64], [1.8, 4.42, 42.17], [0.74, 5.96, 42.13], [3.97, 5.96, 40.56], [2.89, 4.42, 40.59], [1.8, 4.42, 39.05], [0.72, 5.96, 39.04], [3.98, 5.96, 37.51], [2.89, 4.42, 37.51], [1.8, 4.42, 35.97], [0.71, 5.96, 35.97], [3.98, 5.96, 34.43], [2.89, 4.42, 34.43], [1.8, 4.42, 32.89], [0.71, 5.96, 32.89], [3.98, 5.96, 31.35], [2.89, 4.42, 31.35], [1.8, 4.42, 29.8], [0.71, 5.96, 29.82], [3.98, 5.95, 28.25], [2.9, 4.42, 28.24], [1.7, 4.41, 26.79], [0.75, 5.96, 26.8], [3.75, 2.88, 43.4], [2.93, 1.34, 43.64], [1.8, 1.34, 42.17], [0.74, 2.88, 42.13], [3.97, 2.88, 40.56], [2.89, 1.34, 40.59], [1.8, 1.34, 39.05], [0.72, 2.88, 39.04], [3.98, 2.88, 37.51], [2.89, 1.34, 37.51], [1.8, 1.34, 35.97], [0.71, 2.88, 35.97], [3.98, 2.88, 34.43], [2.89, 1.34, 34.43], [1.8, 1.34, 32.89], [0.71, 2.88, 32.89], [3.98, 2.89, 31.35], [2.9, 1.34, 31.36], [1.8, 1.34, 29.85], [0.71, 2.88, 29.81], [3.98, 2.9, 28.23], [2.92, 1.35, 28.29], [1.56, 1.36, 27.05], [0.73, 2.88, 26.74]], "relaxed_positions_A": [[4.35, 0.0, 6.85], [2.18, 1.42, 6.77], [2.18, 4.73, 6.76], [2.17, 3.08, 8.83], [4.35, 4.63, 8.91], [0.0, 1.53, 8.91], [4.35, 0.0, 11.1], [2.18, 1.55, 11.07], [2.18, 4.61, 11.07], [2.18, 3.08, 13.27], [0.0, 4.62, 13.27], [0.0, 1.54, 13.27], [0.0, 0.0, 15.45], [2.18, 1.54, 15.45], [2.18, 4.62, 15.45], [2.18, 3.08, 17.62], [0.0, 4.62, 17.62], [0.0, 1.54, 17.62], [4.34, 0.02, 19.82], [2.16, 1.57, 19.81], [2.16, 4.63, 19.82], [2.14, 3.09, 22.0], [4.34, 4.66, 22.1], [4.31, 1.66, 21.86], [4.24, 0.15, 24.18], [2.09, 1.28, 23.76], [2.49, 4.45, 25.19], [3.78, 5.92, 43.34], [2.96, 4.38, 43.58], [1.83, 4.38, 42.11], [0.77, 5.92, 42.07], [4.01, 5.92, 40.5], [2.92, 4.38, 40.53], [1.84, 4.38, 38.99], [0.75, 5.92, 38.98], [4.01, 5.92, 37.45], [2.92, 4.38, 37.45], [1.83, 4.38, 35.91], [0.75, 5.92, 35.91], [4.01, 5.92, 34.37], [2.92, 4.38, 34.37], [1.83, 4.38, 32.83], [0.75, 5.92, 32.83], [4.01, 5.92, 31.29], [2.92, 4.39, 31.29], [1.84, 4.38, 29.74], [0.74, 5.92, 29.76], [4.01, 5.91, 28.19], [2.93, 4.38, 28.17], [1.73, 4.36, 26.72], [0.79, 5.92, 26.73], [3.78, 2.84, 43.34], [2.96, 1.3, 43.58], [1.83, 1.3, 42.11], [0.77, 2.84, 42.07], [4.01, 2.84, 40.5], [2.92, 1.3, 40.53], [1.84, 1.3, 38.99], [0.75, 2.84, 38.98], [4.01, 2.84, 37.45], [2.92, 1.3, 37.45], [1.83, 1.3, 35.91], [0.75, 2.84, 35.91], [4.01, 2.84, 34.37], [2.92, 1.3, 34.37], [1.83, 1.3, 32.83], [0.75, 2.84, 32.83], [4.01, 2.85, 31.29], [2.93, 1.31, 31.3], [1.82, 1.31, 29.78], [0.74, 2.85, 29.75], [4.02, 2.86, 28.16], [2.95, 1.31, 28.22], [1.61, 1.32, 26.98], [0.75, 2.83, 26.65]], "largest_force_eV_per_A": 0.054}, "run_times": ["structure search with the learned potential PET-MAD and D3 (75 atoms): 164 s on 16 vCPUs (AMD EPYC).", "r²SCAN+rVV10 potentials and edges of a bulk crystal in our DFT code, 2 runs (2 to 3 atoms): 6 to 10 s each on 16 vCPUs (AMD EPYC, Intel Xeon).", "HSE06 band edges of a bulk crystal in our DFT code, 2 runs (2 to 3 atoms): 6 to 8 s each on 16 vCPUs (AMD EPYC, Intel Xeon).", "r²SCAN+rVV10 relaxation of a slab in our DFT code (75 atoms): 229 s on 16 vCPUs (AMD EPYC).", "r²SCAN+rVV10 single point of a slab in our DFT code, 3 runs (27 to 75 atoms): 16 to 45 s each on 16 vCPUs (AMD EPYC).", "r²SCAN+rVV10 relaxation of a slab in our DFT code, 2 runs (27 to 48 atoms): 35 to 50 s each on 16 vCPUs (AMD EPYC, Intel Xeon)."]}